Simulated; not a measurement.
{"formula": "K3CaIr2O9", "space_group": "P6_3/mmc", "property": "plasma frequency and Fermi velocity", "method": {"name": "r²SCAN", "program": "The DFT code and BoltzTraP2 26.3.1", "known_error": "In our tests on 28 metals, its plasma frequencies missed the measured ones by 13% in the median and were mostly too high, most of all in the magnets Fe and FeSn, at 1.7 and 2.6 times the measured."}, "notes": ["BoltzTraP2 interpolated the bands from 410 irreducible k-points. The sums over the Fermi surface are at 300 K, without spin–orbit coupling. The plasma frequency is Drude's, unscreened. All electrons are taken to have one mean free path λ, which isn't calculated. Correlations that make electrons heavier are left out.", "These are the figures of the magnetic order that is given, and can change much with that order.", "The remaining notes are on the crystal's structure and ground state.", "The ground state's two gaps alone don't show whether spin–orbit coupling has inverted the bands.", "Without a U, r²SCAN can turn an insulating oxide or halide with moments into a metal.", "The magnetic orders were compared without spin–orbit coupling, which is strong on Ir, and can change which is lowest.", "r²SCAN can give a metal moments that are too large, or that the real one lacks, and can choose the wrong order."], "values": {"plasma_frequency_eV": 0.59, "rms_fermi_velocity_1e5_m_per_s": 0.72, "resistivity_times_mean_free_path_1e-16_ohm_m2": 120, "lowest_plasma_frequency_eV": 0.28, "highest_plasma_frequency_eV": 0.69, "resistivity_times_mean_free_path_along_best_axis_1e-16_ohm_m2": 87.8, "resistivity_times_mean_free_path_along_worst_axis_1e-16_ohm_m2": 455}, "structure": {"cell": {"a": 5.967, "c": 14.483}, "sites": [["K", "2b", 0, 0, 0.25], ["K", "4f", "1/3", "2/3", 0.1073], ["Ca", "2a", 0, 0, 0], ["Ir", "4f", "1/3", "2/3", 0.6541], ["O", "6h", 0.5265, 0.053, 0.25], ["O", "12k", 0.1803, 0.3606, 0.5898]], "relaxed_in": "r²SCAN", "starting_structure": "a guess, made by putting other elements into another crystal's structure, and relaxing or resizing it with learned potentials"}, "ground_state": {"method": "r²SCAN", "program": "dft", "energy_above_hull_meV_per_atom": 0, "magnetic_order": "antiferromagnetic"}, "notes_on_the_results": {"notes": ["The plasma frequency is 0.69 eV in the ab plane and 0.28 along c, with a root mean square of 0.59. On their own k-mesh, these sums have 0.37 states per eV and atom at the Fermi level.", "The resistivity times λ is 87.8 × 10⁻¹⁶ Ω m² in the ab plane and 455 along c, with a harmonic mean of 120.", "The remaining notes are on the crystal's structure and ground state.", "The crystal's relaxation began in space group C2/c with 30 atoms in the primitive cell, and ended within 0.03 Å of the higher symmetry of space group P6_3/mmc."]}, "run_times": {"this_property": ["r²SCAN single point with band energies, 5 runs (30 atoms, 240 k-points, spin-polarised): from 2.8 min (bands at 57 k-points) to 9.9 min (bands at 320 k-points) on 16 vCPUs (Intel Xeon), summing to 34 min.", "BoltzTraP2, band interpolation and Boltzmann transport, 3 runs (30 atoms, 10 bands): from 2 s (57 irreducible k-points) to 4 s (410 irreducible k-points) on 4 vCPUs (AMD EPYC), summing to 8 s.", "Together these used 9.1 vCPU-hours."]}}